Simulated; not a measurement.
{"material": "F-43m GaSb(111)A on R-3m Bi₂Te₂Se(0001)", "family": "junctions of semiconductors and insulators", "design": {"substrate": "Bi2Te2Se", "film": "GaSb", "fit": 1}, "method": "One abrupt interface between two stoichiometric slabs in vacuum, at 0 K, with the film strained to the substrate. Indices are on the axes of each space group's standard setting. Each crystal was relaxed beforehand in r²SCAN+rVV10 in VASP. The learned potential PET-MAD ranked its faces and endings, and with D3 chose the arrangement, and but for magnetic metals and some other magnets set the film's thinning and inner displacements and each slab's far face, which DFT holds as they are. r²SCAN+rVV10 in our DFT code (PAW, 480 eV, dipole correction) relaxed up to 6 Å on each side of the interface, and the same atoms of each slab alone, for up to three pairs of endings. The values are those of the pair with the highest work of separation less the cost of its two cuts, which is the potential's less what the bare slabs gain in DFT. Band edges are those of the unstrained bulk crystals in HSE06, plus any spin–orbit shift, lined up by the atoms' potentials in each slab's middle, and followed to the interface along any field there. The spin–orbit shifts of Bi₂Te₂Se are HSE06's own, on that build. They're how far the whole zone's edges move, against the mean potential, when the coupling is turned on. The spin–orbit shifts of GaSb are from r²SCAN in VASP.", "check_against_measurements": {"summary": "The valence offsets were compared with published measurements on 103 pairs, whatever face was measured, and the conduction offsets on 40, many of them derived from measured gaps. They were 0.91 and 0.93 eV off (root mean square). Half of the valence offsets were within 0.38 eV, but 19 missed by over 1 eV, and the worst by 3.9 eV. Sorted afterwards, those with a face that is said to be made neutral by a partly filled plane, or with a warning of a field, did no better than predicting no change, and those with a gap of over 6 eV were about 1.2 eV off. The work and the dipole are unchecked. About a fifth of the library was added after this comparison: most of its magnets, ordered alloys and semimetals, every crystal of over 24 atoms, and those with Pr, Nd or a noble gas.", "properties": {"valence offset": {"bar": "missed, with a mean error in a change of 0.92 eV, against a bar of 0.35 and 1.76 for predicting no change", "least_change_taken_as_resolved": "0.95 eV"}, "conduction offset": {"bar": "missed, with a mean error in a change of 0.70 eV, against a bar of 0.35 and 1.42 for predicting no change", "least_change_taken_as_resolved": "0.95 eV"}}}, "known_limit": "Our DFT code often warns that a k-mesh, which is shifted off Γ, lacks the crystal's symmetry. For 107 bulk crystals with that warning, the HSE06 gaps were within 0.1 eV of VASP's. Its effect on the slabs is untested.", "warnings": ["Nothing tests how far the two crystals would react in time, or whether this interface could be grown. Other faces, endings or oxygen contents can give very different values."], "caution": "Some of these results are doubtful; see the notes after them.", "substrate": {"formula": "Bi2Te2Se", "space_group": "R-3m", "lattice_lengths_A": [4.306, 4.306, 30.945], "face": "(0001)", "cells_in_the_ending": 1, "outer_planes_before_relaxing": "Te, Bi at 1.8 Å", "on_the_relaxed_bare_face": "each element's outermost atom lies at a depth of 0.0 Å for Te, 1.8 Å for Bi and 3.6 Å for Se", "hse06_gap_eV": 0.24, "r2scan_rvv10_gap_without_spin_orbit_coupling_eV": 0.54, "spin_orbit_coupling_included": true, "bare_ionisation_energy_eV": 5.41, "bare_electron_affinity_eV": 5.17}, "film": {"formula": "GaSb", "space_group": "F-43m", "lattice_lengths_A": [6.11, 6.11, 6.11], "face": "(111)A", "cells_in_the_ending": 4, "outer_planes_before_relaxing": "Ga₃, Sb₄ at 0.9 Å", "on_the_relaxed_bare_face": "each element's outermost atom lies at a depth of 0.0 Å for Ga and 0.0 Å for Sb", "note": "The lattice lengths are the unstrained crystal's, and the bare levels the strained film's.", "hse06_gap_eV": 0.61, "r2scan_rvv10_gap_without_spin_orbit_coupling_eV": 0.49, "spin_orbit_coupling_included": true, "bare_ionisation_energy_eV": 4.16, "bare_electron_affinity_eV": 3.55}, "fit": "4 cells of GaSb(111)A on 4 of Bi₂Te₂Se(0001), with [01-1] along [1-210], in 64.2 Å² and 116 atoms; the film is strained by −0.3% and −0.3% in the plane and +0.2% along its normal", "values": {"valence_offset_eV": null, "conduction_offset_eV": null, "work_of_separation_J_per_m2": 0.42, "shortest_distance_across_A": 2.95, "interface_dipole_eV": null, "alignment": null}, "standard_errors": {"valence_offset_eV": null, "conduction_offset_eV": null, "interface_dipole_eV": null}, "definitions": {"valence_offset_eV": "The film's valence edge less the substrate's.", "conduction_offset_eV": "The film's conduction edge less the substrate's.", "work_of_separation_J_per_m2": "The energy to part the interface into two relaxed slabs, with the film still strained.", "shortest_distance_across_A": "The shortest distance between an atom of the substrate and one of the film.", "interface_dipole_eV": "How far joining raises the film's levels against the substrate's, from where a common vacuum level puts them.", "standard_errors": "Rough allowances for tied endings, a field in a slab, charge in r²SCAN's bands or a semimetal's gap on the k-mesh. They aren't statistical, and leave out the method's own error."}, "search": ["the learned potential PET-MAD, with D3's dispersion, relaxed 32 placings of 2 pairs of endings, and has a work of separation of 0.54 J/m² for this one", "Bi₂Te₂Se ends, before relaxing and in one cell of its face, in Te, Bi at 1.8 Å", "GaSb(111)A is made neutral by a partly filled outer plane, and ends, before relaxing and in 4 cells of its face, in Ga₃, Sb₄ at 0.9 Å"], "other_endings": null, "bonding": "shortest distance across 2.95 Å (Ga–Te, the film's atom first); contacts within 1.17 times their covalent radii and 0.7 Å of both atoms' shortest: Ga–Te 4.7 per nm² at 2.95–2.97 Å", "structure": {"cell_A": [[8.613, 0.0, 0.0], [-4.306, 7.459, 0.0], [0.0, 0.0, 67.2]], "symbols": "Te Bi Se Bi Te Te Bi Se Bi Te Te Bi Se Bi Te Te Bi Se Bi Te Te Bi Se Bi Te Te Bi Se Bi Te Te Bi Se Bi Te Te Bi Se Bi Te Te Bi Se Bi Te Te Bi Se Bi Te Te Bi Se Bi Te Te Bi Se Bi Te Ga Sb Sb Sb Sb Ga Ga Ga Ga Sb Sb Sb Sb Ga Ga Ga Ga Sb Sb Sb Sb Ga Ga Ga Ga Sb Sb Sb Sb Ga Ga Ga Ga Sb Sb Sb Sb Ga Ga Ga Ga Sb Sb Sb Sb Ga Ga Ga Ga Sb Sb Sb Sb Ga Ga Ga", "substrate_atoms": 60, "positions_from_the_learned_potential_A": [[0.01, 0.0, 6.79], [2.16, 1.25, 8.54], [0.0, 2.49, 10.39], [4.31, 0.0, 12.23], [2.15, 1.24, 13.99], [0.0, 2.49, 17.09], [4.31, 0.0, 18.85], [2.15, 1.24, 20.7], [-0.0, 2.49, 22.55], [2.15, 3.73, 24.31], [2.15, 1.24, 27.41], [-0.0, 2.49, 29.17], [8.61, 0.0, 31.01], [2.2, 1.27, 32.84], [-0.01, 2.48, 34.6], [-2.14, 3.73, 6.79], [0.01, 4.98, 8.54], [-2.15, 6.22, 10.39], [2.15, 3.73, 12.23], [-0.0, 4.97, 13.99], [-2.15, 6.22, 17.09], [2.15, 3.73, 18.85], [-0.0, 4.97, 20.7], [-2.15, 6.22, 22.55], [-0.0, 7.46, 24.31], [0.0, 4.97, 27.41], [-2.15, 6.22, 29.17], [6.45, 3.73, 31.03], [-0.01, 4.96, 32.85], [-2.17, 6.22, 34.59], [4.31, 0.0, 6.79], [6.47, 1.25, 8.54], [4.31, 2.49, 10.39], [8.61, 0.0, 12.23], [6.46, 1.24, 13.99], [4.31, 2.49, 17.09], [8.61, 0.0, 18.85], [6.46, 1.24, 20.7], [4.31, 2.49, 22.55], [6.46, 3.73, 24.31], [6.46, 1.24, 27.41], [4.31, 2.49, 29.17], [4.3, 0.0, 31.04], [6.38, 1.27, 32.85], [4.3, 2.49, 34.69], [2.16, 3.73, 6.79], [4.31, 4.98, 8.54], [2.16, 6.22, 10.39], [6.46, 3.73, 12.23], [4.31, 4.97, 13.99], [2.15, 6.22, 17.09], [6.46, 3.73, 18.85], [4.31, 4.97, 20.7], [2.15, 6.22, 22.55], [4.31, 7.46, 24.31], [4.31, 4.97, 27.41], [2.15, 6.22, 29.17], [2.15, 3.73, 31.03], [4.29, 4.9, 32.84], [2.15, 6.22, 34.6], [0.02, 4.99, 60.41], [2.07, 3.81, 59.02], [0.01, 0.02, 59.28], [0.01, 7.37, 59.03], [-2.05, 3.8, 59.03], [4.32, 2.5, 58.44], [-2.26, 6.31, 58.1], [2.28, 6.31, 58.1], [0.01, 2.37, 58.1], [4.3, 2.5, 55.63], [-2.16, 6.23, 55.46], [2.16, 6.23, 55.46], [-0.0, 2.49, 55.46], [6.46, 1.26, 54.62], [-0.0, 4.99, 54.62], [4.3, 4.99, 54.62], [2.15, 1.26, 54.62], [6.46, 1.26, 51.97], [-0.0, 4.99, 51.97], [4.3, 4.99, 51.97], [2.15, 1.26, 51.97], [-0.0, 0.01, 51.08], [2.15, 3.74, 51.08], [-2.16, 3.74, 51.08], [4.3, 0.01, 51.08], [-0.0, 0.01, 48.44], [2.15, 3.74, 48.44], [-2.16, 3.74, 48.44], [4.3, 0.01, 48.44], [-2.16, 6.23, 47.55], [4.3, 2.5, 47.55], [-0.0, 2.5, 47.55], [2.15, 6.23, 47.55], [-2.16, 6.23, 44.9], [4.3, 2.5, 44.9], [-0.0, 2.5, 44.9], [2.15, 6.23, 44.9], [-0.0, 4.99, 44.01], [6.46, 1.26, 44.01], [2.15, 1.26, 44.01], [4.3, 4.99, 44.01], [-0.0, 4.99, 41.36], [6.44, 1.26, 41.39], [2.16, 1.27, 41.39], [4.3, 4.98, 41.39], [2.15, 3.74, 40.43], [-0.0, 0.02, 40.54], [4.3, 0.02, 40.43], [-2.16, 3.74, 40.43], [2.42, 3.58, 37.81], [-0.01, 0.01, 37.89], [4.3, 0.34, 37.81], [6.18, 3.59, 37.81], [-2.02, 6.15, 37.43], [2.01, 6.15, 37.43], [-0.0, 2.66, 37.43]], "relaxed_positions_A": [[0.01, 0.0, 6.79], [2.16, 1.25, 8.54], [0.0, 2.49, 10.39], [4.31, 0.0, 12.23], [2.15, 1.24, 13.99], [0.0, 2.49, 17.09], [4.31, 0.0, 18.85], [2.15, 1.24, 20.7], [0.0, 2.49, 22.55], [2.15, 3.73, 24.31], [2.15, 1.24, 27.41], [0.0, 2.49, 29.17], [8.61, -0.0, 30.99], [2.19, 1.27, 32.84], [-0.0, 2.49, 34.59], [-2.14, 3.73, 6.79], [0.01, 4.98, 8.54], [-2.15, 6.22, 10.39], [2.15, 3.73, 12.23], [0.0, 4.97, 13.99], [-2.15, 6.22, 17.09], [2.15, 3.73, 18.85], [0.0, 4.97, 20.7], [-2.15, 6.22, 22.55], [0.0, 7.46, 24.31], [0.0, 4.97, 27.41], [-2.15, 6.22, 29.17], [6.46, 3.73, 31.03], [0.0, 4.97, 32.84], [-2.16, 6.22, 34.59], [4.31, 0.0, 6.79], [6.47, 1.25, 8.54], [4.31, 2.49, 10.39], [8.61, 0.0, 12.23], [6.46, 1.24, 13.99], [4.31, 2.49, 17.09], [8.61, 0.0, 18.85], [6.46, 1.24, 20.7], [4.31, 2.49, 22.55], [6.46, 3.73, 24.31], [6.46, 1.24, 27.41], [4.31, 2.49, 29.17], [4.3, 0.0, 31.03], [6.43, 1.26, 32.83], [4.31, 2.48, 34.65], [2.16, 3.73, 6.79], [4.31, 4.98, 8.54], [2.16, 6.22, 10.39], [6.46, 3.73, 12.23], [4.31, 4.97, 13.99], [2.15, 6.22, 17.09], [6.46, 3.73, 18.85], [4.31, 4.97, 20.7], [2.15, 6.22, 22.55], [4.31, 7.46, 24.31], [4.31, 4.97, 27.41], [2.15, 6.22, 29.17], [2.15, 3.73, 31.04], [4.31, 4.93, 32.84], [2.15, 6.22, 34.59], [-0.01, 5.0, 60.43], [2.05, 3.82, 59.04], [-0.02, 0.03, 59.3], [-0.02, 7.38, 59.05], [-2.07, 3.81, 59.05], [4.29, 2.52, 58.46], [-2.29, 6.32, 58.12], [2.25, 6.32, 58.12], [-0.02, 2.38, 58.12], [4.28, 2.51, 55.65], [-2.19, 6.24, 55.48], [2.13, 6.24, 55.48], [-0.03, 2.51, 55.48], [6.43, 1.27, 54.64], [-0.03, 5.0, 54.64], [4.28, 5.0, 54.64], [2.13, 1.27, 54.64], [6.43, 1.27, 51.99], [-0.03, 5.0, 51.99], [4.28, 5.0, 51.99], [2.13, 1.27, 51.99], [-0.03, 0.03, 51.1], [2.13, 3.76, 51.1], [-2.18, 3.76, 51.1], [4.28, 0.03, 51.1], [-0.03, 0.03, 48.45], [2.13, 3.76, 48.45], [-2.18, 3.76, 48.45], [4.28, 0.03, 48.45], [-2.18, 6.24, 47.57], [4.28, 2.51, 47.57], [-0.03, 2.51, 47.57], [2.13, 6.24, 47.57], [-2.18, 6.24, 44.92], [4.28, 2.51, 44.92], [-0.03, 2.51, 44.92], [2.13, 6.24, 44.92], [-0.03, 5.0, 44.03], [6.43, 1.27, 44.03], [2.13, 1.27, 44.03], [4.28, 5.0, 44.03], [-0.0, 4.98, 41.36], [6.43, 1.27, 41.4], [2.15, 1.26, 41.4], [4.3, 4.98, 41.4], [2.16, 3.74, 40.44], [-0.02, 0.02, 40.55], [4.29, 0.02, 40.45], [-2.17, 3.75, 40.45], [2.51, 3.53, 37.79], [-0.05, 0.04, 37.89], [4.27, 0.33, 37.8], [6.16, 3.61, 37.8], [-2.06, 6.17, 37.53], [1.98, 6.11, 37.55], [0.01, 2.7, 37.55]], "largest_force_eV_per_A": 0.034}, "notes_on_the_results": {"warnings": ["Spin–orbit coupling may close or invert Bi₂Te₂Se's gap, so its edges may be out by a few tenths of an eV.", "Alone, the slab of GaSb carries a field, by which its bare levels were moved 0.12 eV.", "Alone, the slab of GaSb has states deep in its gap, as a face that isn't fully reconstructed does. Its bare levels, the dipole and the work may therefore be far from a real surface's, and so may the line-up where the crystals hardly bond.", "The comparison with measurements had no search of the whole zone, and took every spin–orbit shift from r²SCAN, so it doesn't test how the edges of Bi₂Te₂Se are found here."], "why_null": "Values of valence_offset_eV, conduction_offset_eV, interface_dipole_eV, alignment and other_endings that aren't known to be sound are left out."}, "run_times": ["structure search with the learned potential PET-MAD and D3 (116 atoms): 212 s on 16 vCPUs (AMD EPYC).", "r²SCAN+rVV10 potentials and edges of a bulk crystal in our DFT code, 2 runs (2 to 5 atoms): 4 to 8 s each on 16 vCPUs (AMD EPYC).", "HSE06 band edges of a bulk crystal in our DFT code, 2 runs (2 to 5 atoms): 8 to 10 s each on 16 vCPUs (AMD EPYC).", "r²SCAN+rVV10 relaxation of a slab in our DFT code, 5 runs (56 to 116 atoms): 54 to 461 s each on 16 vCPUs (Intel Xeon).", "r²SCAN+rVV10 single point of a slab in our DFT code, 5 runs (56 to 116 atoms): 71 to 400 s each on 16 vCPUs (AMD EPYC, Intel Xeon).", "HSE06 band edges of Bi₂Te₂Se, at listed points and over the zone, in our DFT code (5 atoms): 17 s on 16 vCPUs (Intel Xeon).", "HSE06 band edges of Bi₂Te₂Se over the zone, without and with spin–orbit coupling, each started from r²SCAN, in our DFT code (5 atoms): 172 s on 16 vCPUs (Intel Xeon).", "HSE06 band edges of GaSb, at listed points and over the zone, in our DFT code (2 atoms): 11 s on 16 vCPUs (AMD EPYC)."]}